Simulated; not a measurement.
{"series": "A monolayer of CuInP₂S₆, of CuInP₂S₆'s type", "what_changes": "the vertical field", "about": "These values are gathered from the members' own records, and the series may have further members that aren't given here. A pair of members is compared in the methods that have both. The methods disagree on it if two put it in opposite orders, each by more than any stated margin, and it's otherwise too close to tell if one is within that margin. Signs are counted likewise. A percentage is null where the mean size is within the margin. Agreement between methods doesn't show that they're right.", "quantities": [{"quantity": "the gap in the polar form, in eV", "methods_and_checks": ["Plane-wave PAW DFT in VASP, for free-standing layers with static nuclei, each in its method's own structure. Any values in HSE06 or the RPA are instead single points on the r²SCAN+rVV10 structures. Each layer's type of structure is assumed, and it may never have been made in that form. A step is the electrostatic potential in the vacuum above less that below. The top of the reversal is the highest point of the path by which every cell reverses at once, with the lattice held and with no field or carriers. Its mirror image is then as high, and a path through a symmetric midway form crosses both. The response to a field wasn't checked against measurements. The atoms are held."], "members": [{"member": "−2 V/nm", "r²SCAN+rVV10": 2.105, "PBEsol": 1.736, "LDA": 1.765, "HSE06": 2.818}, {"member": "−1 V/nm", "r²SCAN+rVV10": 2.095, "PBEsol": 1.728, "LDA": 1.758}, {"member": "−0.4 V/nm", "r²SCAN+rVV10": 2.088, "PBEsol": 1.723, "LDA": 1.753}, {"member": "0 V/nm", "r²SCAN+rVV10": 2.083, "PBEsol": 1.72, "LDA": 1.749, "HSE06": 2.843}, {"member": "+0.4 V/nm", "r²SCAN+rVV10": 2.078, "PBEsol": 1.716, "LDA": 1.745}, {"member": "+1 V/nm", "r²SCAN+rVV10": 2.071, "PBEsol": 1.71, "LDA": 1.739}, {"member": "+2 V/nm", "r²SCAN+rVV10": 2.058, "PBEsol": 1.699, "LDA": 1.729, "HSE06": 2.855}], "agreement": {"margin": 0.003, "all methods": {"on_each_member's_sign": {"agree": 7, "disagree": 0}, "on_each_pair's_order": {"agree": 17, "disagree": 3, "too_close_to_tell": 1}}, "PBEsol against r²SCAN+rVV10": {"on_each_member's_sign": {"agree": 7, "disagree": 0}, "on_each_pair's_order": {"agree": 20, "disagree": 0, "too_close_to_tell": 1}, "mean_difference": -0.364, "mean_absolute_difference_as_percent_of_the_mean_size": 17.5, "mean_absolute_difference_in_changes_between_members_as_percent_of_their_mean_size": 22.6}, "LDA against r²SCAN+rVV10": {"on_each_member's_sign": {"agree": 7, "disagree": 0}, "on_each_pair's_order": {"agree": 21, "disagree": 0}, "mean_difference": -0.334, "mean_absolute_difference_as_percent_of_the_mean_size": 16.1, "mean_absolute_difference_in_changes_between_members_as_percent_of_their_mean_size": 22.6}, "HSE06 against r²SCAN+rVV10": {"on_each_member's_sign": {"agree": 3, "disagree": 0}, "on_each_pair's_order": {"agree": 0, "disagree": 3}, "mean_difference": 0.757, "mean_absolute_difference_as_percent_of_the_mean_size": 36.3, "mean_absolute_difference_in_changes_between_members_as_percent_of_their_mean_size": 178.7}}}, {"quantity": "the energy of the top of the reversal over the polar form, in meV per cell", "methods_and_checks": ["Plane-wave PAW DFT in VASP, for free-standing layers with static nuclei, each in its method's own structure. Any values in HSE06 or the RPA are instead single points on the r²SCAN+rVV10 structures. Each layer's type of structure is assumed, and it may never have been made in that form. A step is the electrostatic potential in the vacuum above less that below. The top of the reversal is the highest point of the path by which every cell reverses at once, with the lattice held and with no field or carriers. Its mirror image is then as high, and a path through a symmetric midway form crosses both. The response to a field wasn't checked against measurements. The atoms are held."], "members": [{"member": "−2 V/nm", "r²SCAN+rVV10": 231.53, "PBEsol": 205.28, "LDA": 201.13}, {"member": "−1 V/nm", "r²SCAN+rVV10": 238.7, "PBEsol": 211.31, "LDA": 207.7}, {"member": "−0.4 V/nm", "r²SCAN+rVV10": 243.06, "PBEsol": 214.98, "LDA": 211.72}, {"member": "0 V/nm", "r²SCAN+rVV10": 245.99, "PBEsol": 217.44, "LDA": 214.43}, {"member": "+0.4 V/nm", "r²SCAN+rVV10": 248.95, "PBEsol": 219.93, "LDA": 217.17}, {"member": "+1 V/nm", "r²SCAN+rVV10": 253.41, "PBEsol": 223.7, "LDA": 221.33}, {"member": "+2 V/nm", "r²SCAN+rVV10": 260.95, "PBEsol": 230.06, "LDA": 228.39}], "agreement": {"margin": 0.05, "all methods": {"on_each_member's_sign": {"agree": 7, "disagree": 0}, "on_each_pair's_order": {"agree": 21, "disagree": 0}}, "PBEsol against r²SCAN+rVV10": {"on_each_member's_sign": {"agree": 7, "disagree": 0}, "on_each_pair's_order": {"agree": 21, "disagree": 0}, "mean_difference": -28.6, "mean_absolute_difference_as_percent_of_the_mean_size": 11.6, "mean_absolute_difference_in_changes_between_members_as_percent_of_their_mean_size": 15.8}, "LDA against r²SCAN+rVV10": {"on_each_member's_sign": {"agree": 7, "disagree": 0}, "on_each_pair's_order": {"agree": 21, "disagree": 0}, "mean_difference": -31.5, "mean_absolute_difference_as_percent_of_the_mean_size": 12.8, "mean_absolute_difference_in_changes_between_members_as_percent_of_their_mean_size": 7.3}}}, {"quantity": "the energy of the mirror image of the reversal's top over the polar form, in meV per cell", "methods_and_checks": ["Plane-wave PAW DFT in VASP, for free-standing layers with static nuclei, each in its method's own structure. Any values in HSE06 or the RPA are instead single points on the r²SCAN+rVV10 structures. Each layer's type of structure is assumed, and it may never have been made in that form. A step is the electrostatic potential in the vacuum above less that below. The top of the reversal is the highest point of the path by which every cell reverses at once, with the lattice held and with no field or carriers. Its mirror image is then as high, and a path through a symmetric midway form crosses both. The response to a field wasn't checked against measurements. The atoms are held."], "members": [{"member": "−2 V/nm", "r²SCAN+rVV10": 226.6, "PBEsol": 200.94, "LDA": 201.13}, {"member": "−1 V/nm", "r²SCAN+rVV10": 236.23, "PBEsol": 209.13, "LDA": 207.7}, {"member": "−0.4 V/nm", "r²SCAN+rVV10": 242.07, "PBEsol": 214.11, "LDA": 211.72}, {"member": "0 V/nm", "r²SCAN+rVV10": 245.99, "PBEsol": 217.44, "LDA": 214.43}, {"member": "+0.4 V/nm", "r²SCAN+rVV10": 249.93, "PBEsol": 220.8, "LDA": 217.17}, {"member": "+1 V/nm", "r²SCAN+rVV10": 255.88, "PBEsol": 225.87, "LDA": 221.33}, {"member": "+2 V/nm", "r²SCAN+rVV10": 265.89, "PBEsol": 234.41, "LDA": 228.39}], "agreement": {"margin": 0.05, "all methods": {"on_each_member's_sign": {"agree": 7, "disagree": 0}, "on_each_pair's_order": {"agree": 21, "disagree": 0}}, "PBEsol against r²SCAN+rVV10": {"on_each_member's_sign": {"agree": 7, "disagree": 0}, "on_each_pair's_order": {"agree": 21, "disagree": 0}, "mean_difference": -28.6, "mean_absolute_difference_as_percent_of_the_mean_size": 11.6, "mean_absolute_difference_in_changes_between_members_as_percent_of_their_mean_size": 14.8}, "LDA against r²SCAN+rVV10": {"on_each_member's_sign": {"agree": 7, "disagree": 0}, "on_each_pair's_order": {"agree": 21, "disagree": 0}, "mean_difference": -31.5, "mean_absolute_difference_as_percent_of_the_mean_size": 12.8, "mean_absolute_difference_in_changes_between_members_as_percent_of_their_mean_size": 30.6}}}]}